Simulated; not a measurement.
{"series": "Adsorption of F on amorphous Al₂O₃", "what_changes": "how the surface is ended", "about": "These values are gathered from the members' own records, and the series may have further members that aren't given here. A pair of members is compared in the methods that have both. The methods disagree on it if two put it in opposite orders, each by more than any stated margin, and it's otherwise too close to tell if one is within that margin. Signs are counted likewise. A percentage is null where the mean size is within the margin. Agreement between methods doesn't show that they're right.", "quantities": [{"quantity": "adsorption energy, in eV", "methods_and_checks": ["Plane-wave PAW DFT, with one adsorbate in a periodic slab's cell. A learned potential proposed the poses, r²SCAN+rVV10 relaxed the best, and the other functionals took its lowest structure, which they relaxed again on metals and left as it was elsewhere, so another form may be lower in them. Each value is for the lowest structure found in which the adsorbate stays whole, counted from the clean slab and the free adsorbate, and is negative for binding. A member that reacted in every start, or in effect in its lowest structure, is missing. Reactions weren't searched for and no barrier was calculated, so a member with no remark on a lower product may be only metastable too. Members can also differ in their cell, as each one's coverage shows, and unlike surfaces in their slab's thickness and in how fully they're ended."], "members": [{"member": "bare amorphous Al₂O₃", "note": "0.9 per nm²; F bonded to the surface's Al at 1.81 Å, with 1 Al–O bond of the slab opened; its class is unchecked against measurements", "r²SCAN+rVV10": -3.33, "rev-vdW-DF2": -3.42, "RPBE-D3": -3.03, "HSE06-D3": -2.9, "ωB97M-V": -2.87}, {"member": "amorphous Al₂O₃ with 7.2 F per nm²", "note": "0.9 per nm²; F bonded to the surface's Al at 1.76 Å, with 2 Al–O bonds of the slab opened; counted from a metastable form of the clean slab; its class is unchecked against measurements", "r²SCAN+rVV10": -2.62, "rev-vdW-DF2": -2.77, "RPBE-D3": -2.53, "HSE06-D3": -2.26, "ωB97M-V": -2.28}, {"member": "amorphous Al₂O₃ with 7.2 OH per nm²", "note": "0.9 per nm²; F bonded to the surface's Al at 1.67 Å, with 1 Al–O and 1 O–H bonds of the slab opened; counted from a metastable form of the clean slab; its class is unchecked against measurements", "r²SCAN+rVV10": -2.59, "rev-vdW-DF2": -2.76, "RPBE-D3": -2.52, "HSE06-D3": -2.22, "ωB97M-V": -2.16}], "agreement": {"margin": 0.05, "all methods": {"on_each_member's_sign": {"agree": 3, "disagree": 0}, "on_each_pair's_order": {"agree": 2, "disagree": 0, "too_close_to_tell": 1}}, "rev-vdW-DF2 against r²SCAN+rVV10": {"on_each_member's_sign": {"agree": 3, "disagree": 0}, "on_each_pair's_order": {"agree": 2, "disagree": 0, "too_close_to_tell": 1}, "mean_difference": -0.137, "mean_absolute_difference_as_percent_of_the_mean_size": 4.8, "mean_absolute_difference_in_changes_between_members_as_percent_of_their_mean_size": 10.8}, "RPBE-D3 against r²SCAN+rVV10": {"on_each_member's_sign": {"agree": 3, "disagree": 0}, "on_each_pair's_order": {"agree": 2, "disagree": 0, "too_close_to_tell": 1}, "mean_difference": 0.153, "mean_absolute_difference_as_percent_of_the_mean_size": 5.4, "mean_absolute_difference_in_changes_between_members_as_percent_of_their_mean_size": 31.1}, "HSE06-D3 against r²SCAN+rVV10": {"on_each_member's_sign": {"agree": 3, "disagree": 0}, "on_each_pair's_order": {"agree": 2, "disagree": 0, "too_close_to_tell": 1}, "mean_difference": 0.387, "mean_absolute_difference_as_percent_of_the_mean_size": 13.6, "mean_absolute_difference_in_changes_between_members_as_percent_of_their_mean_size": 9.5}, "ωB97M-V against r²SCAN+rVV10": {"on_each_member's_sign": {"agree": 3, "disagree": 0}, "on_each_pair's_order": {"agree": 2, "disagree": 0, "too_close_to_tell": 1}, "mean_difference": 0.41, "mean_absolute_difference_as_percent_of_the_mean_size": 14.4, "mean_absolute_difference_in_changes_between_members_as_percent_of_their_mean_size": 16.2}}}]}